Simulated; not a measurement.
{"formula": "Nb3PoBr7", "space_group": "P3m1", "property": "band gap", "method": {"name": "HSE06, without phonons or spin–orbit coupling, but for the values that name the coupling", "program": "dft", "known_error": "We have no test on such crystals, and in our tests on other compounds of early transition metals HSE06 was usually wider than the measured gap, mostly an edge of absorption, by 0.4 to 1.0 eV."}, "notes": ["The change that spin–orbit coupling makes to the gap is from HSE06 made self-consistent with it.", "The remaining notes are on the crystal's structure and ground state.", "Nearly all the compounds of Po from which the hull is built are copies of like elements' compounds, so a missing competing phase is likelier than usual."], "structure": {"cell": {"a": 7.199, "c": 6.854}, "sites": [["Nb", "3d", 0.1366, 0.8634, 0], ["Po", "1a", 0, 0, 0.3213], ["Br", "1b", "1/3", "2/3", 0.7891], ["Br", "3d", 0.5006, 0.4994, 0.2057], ["Br", "3d", 0.8311, 0.1689, 0.7548]], "relaxed_in": "r²SCAN+rVV10", "starting_structure": "a guess, made by putting other elements into another crystal's structure, with its cell estimated from like compounds, by learned potentials and a fit to DFT's volumes"}, "values": {"band_gap_eV": 1.43, "gap_type": "direct", "valence_top_at": "M", "conduction_bottom_at": "M", "least_direct_gap_eV": 1.43, "band_gap_with_spin_orbit_eV": 1.34, "gap_type_with_spin_orbit": "indirect, but nearly direct", "least_direct_gap_with_spin_orbit_eV": 1.36}, "ground_state": {"method": "r²SCAN+rVV10", "program": "dft", "energy_above_hull_meV_per_atom": 11, "band_gap_eV": 0.8, "band_gap_with_spin_orbit_eV": 0.75, "magnetic_order": "none"}, "notes_on_the_results": {"notes": ["The coupling changes the ground state's gap by at most a third, and on average narrows its direct gaps by under a third of the least one, so the bands are taken not to be inverted by it.", "The remaining notes are on the crystal's structure and ground state.", "The crystal lies 11 meV per atom above another structure of this formula, one built by analogy with a form of Nb₃TeCl₇, in space group P-3m1."]}, "run_times": {"this_property": ["HSE06 single point with band energies, 3 runs (11 atoms): from 37 s (3×3×3 k-mesh, bands at 5 k-points) to 3.2 min (4×4×4 k-mesh, bands at 3 k-points) on 16 vCPUs, summing to 4.4 min.", "HSE06+SOC single point with band energies (11 atoms, 36 k-points, bands at 3 k-points): 4.6 min on 32 vCPUs (AMD EPYC).", "Together these used 3.6 vCPU-hours."]}}